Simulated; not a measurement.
{"formula": "Ba3ScUS6", "space_group": "R-3c", "property": "orbital make-up of the electronic states", "method": {"name": "r²SCAN+rVV10, with Löwdin's projections of the states", "program": "our DFT code", "known_error": "In our tests on 61 crystals, our DFT code and VASP agreed within 0.05 eV on a centre and 1 point on a share nine times in ten, but another choice of orbitals often changes a share by 10 to 60% of itself, and typically moves a centre by 0.1 eV, or by 0.3 for an early metal's d and 0.7 for a metal's p."}, "notes": ["Our DFT code projects the states on free atoms' orbitals, made orthogonal by Löwdin's method, and our own script averages over energy, so counts and shares are approximate.", "A shell's centre is the mean energy of the middle 80% of its filled states, over all its element's atoms, and its marks are the means around their 10% and 90% points. Its count includes its share of the bonds, so a formally empty shell has one too.", "Energies are from the valence-band top, and states are counted down to −12 eV, or −17 for Ba 5p, Sc 3d, U 6d and S 3p. A shell may have gaps between its marks, so its centre is a mean and needn't be a level. Weight in a distant band can pull a mark far out, and the centre too.", "In reality the 5f states of U are much changed by spin–orbit coupling and by correlation, which are left out, so their figures are only a rough guide.", "The shares of the highest filled and the lowest empty state are means over any states that are degenerate with them. Those within 0.3 eV can differ, since a flatter band nearby can outweigh that state.", "The rest of the states lies in shells that aren't named, such as most elements' outer s, or in no orbital, as between the atoms. Most metals' empty p shells aren't projected on, so their neighbours' counts and shares take in part of that weight.", "The empty d shell of Ba is projected on for the shares, and not for the counts.", "The d shells of Ba, Sc and U are wide enough to take in part of the neighbours' states, so their weight in the filled states can be too high.", "These states are calculated without spin–orbit coupling, which would split Ba 5p.", "The remaining notes are on the crystal's structure and ground state.", "A partly filled 5f shell has several states in r²SCAN, and a calculation can end in one that is up to 0.1 eV per atom above the lowest, with another gap and another ranking of the magnetic orders.", "The ground state's moments on uranium are the spins alone, without the orbital moments that spin–orbit coupling brings. The real moments on uranium, and their order, may be quite different, or they may vanish.", "r²SCAN puts the filled 5f levels of uranium too high and the empty ones too low, so the real gap may be much wider than r²SCAN's.", "r²SCAN+rVV10 can choose the wrong magnetic order, or give one to a crystal that really has none."], "caution": "The crystal's structure or ground state is in some doubt; see the notes after the results.", "structure": {"cell": {"a": 12.112, "c": 13.893}, "sites": [["Ba", "18e", 0.3761, 0, 0.25], ["Sc", "6b", 0, 0, 0], ["U", "6a", 0, 0, 0.25], ["S", "36f", 0.0235, 0.181, 0.3865]], "relaxed_in": "r²SCAN+rVV10", "starting_structure": "a guess, made by putting other elements into another crystal's structure, and relaxing or resizing it with learned potentials"}, "values": {"filled_shells": {"Ba 5p": {"electrons_per_atom": 6.0, "centre_eV": -13.85, "lower_mark_eV": -14.6, "upper_mark_eV": -12.7}, "Sc 3d": {"electrons_per_atom": 1.7, "centre_eV": null, "lower_mark_eV": null, "upper_mark_eV": -2.0}, "U 6d": {"electrons_per_atom": 2.2, "centre_eV": null, "lower_mark_eV": null, "upper_mark_eV": -2.8}, "U 5f": {"electrons_per_atom": 3.1, "centre_eV": -0.51, "lower_mark_eV": -3.0, "upper_mark_eV": 0.0}, "S 3p": {"electrons_per_atom": 5.0, "centre_eV": -3.58, "lower_mark_eV": -4.8, "upper_mark_eV": -2.5}}, "shares_within_0.3_eV_of_the_valence_band_top_percent": {"U 5f": 83, "S 3p": 7, "Sc 3d": 3, "U 6d": 3, "Ba 5d": 3, "the rest": 2}, "shares_within_0.3_eV_of_the_conduction_band_bottom_percent": {"Sc 3d": 31, "U 6d": 23, "U 5f": 17, "Ba 5d": 12, "S 3p": 10, "the rest": 7}, "shares_of_the_highest_filled_state_percent": {"U 5f": 86, "S 3p": 12, "Ba 5d": 1, "the rest": 1}, "shares_of_the_lowest_empty_state_percent": {"Sc 3d": 39, "U 6d": 27, "Ba 5d": 13, "S 3p": 7, "U 5f": 5, "the rest": 9}, "other_spins_edge_below_the_valence_band_top_eV": 2.12, "other_spins_edge_above_the_conduction_band_bottom_eV": 0.37, "top_and_bottom_have_opposite_spins": false}, "ground_state": {"method": "r²SCAN+rVV10", "program": "our DFT code", "energy_above_hull_meV_per_atom": 0, "magnetic_order": "ferromagnetic", "kind_of_order_is_decided_in_this_method": false}, "notes_on_the_results": {"notes": ["Part of Sc 3d lies far down, among the s bands, which pull its lower mark down to −10.5 eV, and can pull its centre too, which comes out at −4.16 eV, so neither is given as a value.", "Part of U 6d lies far down, among the s bands, which pull its lower mark down to −13.5 eV, and can pull its centre too, which comes out at −5.55 eV, so neither is given as a value.", "The highest energy at which Ba 5p holds most of the states is −13.43 eV, with no empty range between that and the next filled states.", "The remaining notes are on the crystal's structure and ground state.", "The magnetic order is undecided, since the lowest states are too close to rank with confidence.", "A distortion to a lower symmetry shifts atoms by up to 0.01 Å, which is averaged out in the structure that is given."]}, "run_times": {"this_property": ["Our DFT code, r²SCAN+rVV10 single point with density of states, 2 runs (22 atoms, 5×5×5 k-mesh, 7×7×7 k-mesh for the density of states, spin-polarised): 4.7 to 5.1 min each on 16 vCPUs (Intel Xeon).", "Of these, the runs added for the analysis of the shells (methods run: r²SCAN+rVV10) used 75 vCPU-minutes.", "Of these, the runs added for the analysis of the band edges (methods run: r²SCAN+rVV10) used 82 vCPU-minutes.", "A calculation may also rest on runs that weren't added for it."]}}